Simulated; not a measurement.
{"material": "P6/mmm BaAg₅(11-21) on R-3 ZnPdF₆(01-12)", "family": "metals on semiconductors and insulators", "design": {"substrate": "ZnPdF6", "film": "BaAg5", "fit": 1}, "method": "One abrupt interface between two stoichiometric slabs in vacuum, at 0 K, with the film strained to the substrate. Indices are on the axes of each space group's standard setting. Each crystal was relaxed beforehand in r²SCAN+rVV10 in VASP. The learned potential PET-MAD ranked its faces and endings, and with D3 chose the arrangement, and but for magnetic metals and some other magnets set the film's thinning and inner displacements and each slab's far face, which DFT holds as they are. r²SCAN+rVV10 in our DFT code (PAW, 480 eV, dipole correction) relaxed up to 6 Å on each side of the interface, and the same atoms of each slab alone, for up to three pairs of endings. The values are those of the pair with the highest work of separation less the cost of its two cuts, which is the potential's less what the bare slabs gain in DFT. Band edges are those of the unstrained bulk crystals in HSE06, plus any spin–orbit shift from r²SCAN in VASP, lined up by the atoms' potentials in each slab's middle, and followed to the interface along any field there.", "check_against_measurements": {"summary": "The barriers were compared with published measurements on 249 pairs, whatever face was measured and with a pair's two barriers related by its measured gap, and were 0.45 eV off for electrons and 0.53 for holes (root mean square), with the largest misses on wide gaps. Their differences between two substrates under one metal beat predicting none, though for electrons only narrowly without the gaps of over 5 eV, but those between two metals on one substrate didn't: they were 0.44 eV off against 0.38, though 70% of those measured at 0.2 eV or more had the right sign. The works were compared with those of 62 pairs, mostly from liquid drops on ceramics or glass and then raised by 28% (the median by which the solid metals' calculated surface energies exceed their liquids' measured surface tensions), and were 0.76 J/m² too high on average, most of all on nitrides, SiC and diamond, and their differences were worse than predicting none (1.04 against 0.54 J/m²). The dipole is unchecked. Where two metals' barriers were calculated to differ by 0.65 eV or more, the measured difference was typically a third of that, so a ranking of metals is the calculation's, and may not hold in real contacts. The 25 electron barriers that were calculated at 0.6 eV or less, with 1.5 eV or more for holes, were 0.5 eV too low on average. About a fifth of the library was added after this comparison: most of its magnets, ordered alloys and semimetals, every crystal of over 24 atoms, and those with Pr, Nd or a noble gas. Eleven electron barriers with those metals, seven of them Cr's, were then 0.77 eV off, or 0.43 without Cr on BN, which was 2.2 eV too low. Three more were stopped unfinished.", "properties": {"electron barrier": {"bar": "missed, with an error in a change of substrate of 0.63 eV, against a bar of 0.40 and 1.31 for predicting no change", "least_change_taken_as_resolved": "0.65 eV"}, "hole barrier": {"bar": "missed, with an error in a change of substrate of 0.80 eV, against a bar of 0.40 and 1.71 for predicting no change", "least_change_taken_as_resolved": "0.8 eV"}}, "failed": {"a barrier's change between two metals on one substrate": "an error of 0.44 eV, against a bar of 0.40 and 0.38 for predicting no change", "work of separation": "an error in a change of 1.04 J/m², against a bar of 0.45 and 0.54 for predicting no change"}}, "known_limit": "Against measurements of liquid metals on crystals with a gap, this method's works of separation did worse than predicting no change. They are those of ideal, clean faces, and can be many times the measured ones, above all on diamond, SiC and nitrides. Our DFT code often warns that a k-mesh, which is shifted off Γ, lacks the crystal's symmetry. For 107 bulk crystals with that warning, the HSE06 gaps were within 0.1 eV of VASP's. Its effect on the slabs is untested.", "warnings": ["Nothing tests how far the two crystals would react in time, or whether this interface could be grown. Other faces, endings or oxygen contents can give very different values."], "caution": "Some of these results are doubtful; see the notes after them.", "substrate": {"formula": "ZnPdF6", "space_group": "R-3", "lattice_lengths_A": [4.864, 4.864, 13.649], "face": "(01-12)", "cells_in_the_ending": 1, "outer_planes_before_relaxing": "F, F₂ at 1.2 Å, ZnPd at 1.7 Å, F₂ at 2.3 Å (the cut goes through a plane of F₂, and leaves it partly filled, with F)", "on_the_relaxed_bare_face": "each element's outermost atom lies at a depth of 0.0 Å for F, 1.7 Å for Pd and 1.9 Å for Zn", "hse06_gap_eV": 3.9, "r2scan_rvv10_gap_without_spin_orbit_coupling_eV": 2.19, "spin_orbit_coupling_included": true, "bare_ionisation_energy_eV": 11.01, "bare_electron_affinity_eV": 7.11}, "film": {"formula": "BaAg5", "space_group": "P6/mmm", "lattice_lengths_A": [5.825, 5.825, 4.541], "face": "(11-21)", "cells_in_the_ending": 1, "outer_planes_before_relaxing": "BaAg₄, Ag at 1.2 Å, BaAg₄ at 2.5 Å", "on_the_relaxed_bare_face": "each element's outermost atom lies at a depth of 0.0 Å for Ba and 0.2 Å for Ag", "note": "The lattice lengths are the unstrained crystal's, and the bare levels the strained film's.", "bare_work_function_eV": 3.26}, "fit": "1 cell of BaAg₅(11-21) on 2 of ZnPdF₆(01-12), with [2-1-1-3] along [20-2-1], in 52.0 Å² and 126 atoms; the film is strained by −0.9% and −3.6% in the plane and +2.6% along its normal", "values": {"electron_barrier_eV": 0.53, "hole_barrier_eV": 3.37, "work_of_separation_J_per_m2": 2.94, "shortest_distance_across_A": 2.17, "interface_dipole_eV": -4.38}, "standard_errors": {}, "definitions": {"electron_barrier_eV": "The substrate's conduction edge less the Fermi level.", "hole_barrier_eV": "The Fermi level less the substrate's valence edge.", "work_of_separation_J_per_m2": "The energy to part the interface into two relaxed slabs, with the film still strained.", "shortest_distance_across_A": "The shortest distance between an atom of the substrate and one of the film.", "interface_dipole_eV": "How far joining raises the film's levels against the substrate's, from where a common vacuum level puts them."}, "search": ["the learned potential PET-MAD, with D3's dispersion, relaxed 32 placings of 2 pairs of endings, and has a work of separation of 3.21 J/m² for this one", "ZnPdF₆ ends, before relaxing and in one cell of its face, in F, F₂ at 1.2 Å, ZnPd at 1.7 Å, F₂ at 2.3 Å (the cut goes through a plane of F₂, and leaves it partly filled, with F)", "BaAg₅ ends, before relaxing and in one cell of its face, in BaAg₄, Ag at 1.2 Å, BaAg₄ at 2.5 Å"], "other_endings": ["in the same DFT with BaAg₅ ending in Ag, BaAg₄ at 1.2 Å, Ag at 2.5 Å, which ranks 0.16 J/m² behind: electron barrier 0.69 eV, hole barrier 3.21 eV, dipole −4.57 eV and work of separation 2.79 J/m², with a bare work function of 3.23 eV for BaAg₅ and Ag–F nearest across (its joined cell's furthest atom, of F, moved 2.69 Å; less sure, for a rearranged joined cell and the start of a reaction or of mixing)"], "bonding": "shortest distance across 2.17 Å (Ag–F, the film's atom first); contacts within 1.17 times their covalent radii and 0.7 Å of both atoms' shortest: Ag–F 7.7 per nm² at 2.17–2.29 Å, Ba–F 13.5 per nm² at 2.50–2.71 Å", "structure": {"cell_A": [[4.864, 5.347, 0.0], [-4.864, 5.347, 0.0], [0.0, 0.0, 48.0]], "symbols": "F F F Zn Pd F F F F F F Zn Pd F F F F F F Zn Pd F F F F F F Zn Pd F F F F F F Zn Pd F F F F F F Zn Pd F F F F F F Zn Pd F F F F F F Zn Pd F F F F F F Zn Pd F F F F F F Zn Pd F F F F F F Zn Pd F F F F F F Zn Pd F F F Ag Ba Ag Ag Ag Ag Ag Ba Ag Ag Ag Ag Ag Ba Ag Ag Ag Ag Ag Ba Ag Ag Ag Ag Ag Ba Ag Ag Ag Ag", "substrate_atoms": 96, "positions_from_the_learned_potential_A": [[0.7, 2.52, 7.21], [-1.56, 8.68, 8.37], [-0.88, 6.02, 8.35], [2.5, 4.96, 9.11], [-0.01, 2.31, 8.91], [0.83, 3.96, 9.45], [-3.33, 6.63, 9.44], [-0.75, 7.42, 10.73], [3.25, 4.76, 10.9], [-3.97, 5.49, 12.01], [1.63, 2.87, 12.04], [-0.01, 1.85, 12.58], [2.44, 4.52, 12.62], [-1.64, 6.17, 13.17], [-0.87, 8.9, 13.19], [1.66, 4.28, 14.36], [0.77, 1.62, 14.45], [-1.56, 7.69, 15.62], [4.07, 5.07, 15.64], [2.43, 4.05, 16.2], [0.0, 1.38, 16.2], [0.8, 3.04, 16.76], [-3.3, 5.77, 16.77], [-0.77, 6.49, 17.94], [3.2, 3.83, 18.04], [0.87, 4.55, 19.21], [1.64, 1.94, 19.22], [-0.0, 0.92, 19.78], [2.43, 3.59, 19.78], [3.23, 5.25, 20.34], [-0.87, 7.98, 20.36], [1.66, 3.36, 21.53], [-4.1, 6.04, 21.62], [-1.56, 6.77, 22.79], [-0.8, 9.5, 22.81], [2.45, 3.14, 23.4], [-0.01, 0.48, 23.35], [0.82, 2.12, 23.92], [1.51, 4.82, 24.06], [-0.77, 5.65, 25.14], [-1.92, 8.36, 25.43], [0.72, 3.8, 27.93], [-3.43, 6.43, 26.51], [-4.1, 4.73, 26.09], [-2.1, 7.64, 27.26], [-0.91, 8.97, 28.14], [0.12, 6.3, 28.37], [-2.45, 7.27, 29.41], [0.7, 7.86, 7.21], [-1.56, 3.33, 8.37], [3.98, 6.02, 8.35], [-2.36, 4.96, 9.11], [-0.01, 7.66, 8.91], [0.83, 9.31, 9.45], [1.53, 6.63, 9.44], [-0.75, 2.07, 10.73], [-1.61, 4.76, 10.9], [0.89, 5.49, 12.01], [1.63, 8.21, 12.04], [-0.01, 7.19, 12.58], [-2.43, 4.52, 12.62], [3.23, 6.17, 13.17], [-0.87, 3.56, 13.19], [-3.2, 4.28, 14.36], [0.77, 6.96, 14.45], [-1.56, 2.34, 15.62], [-0.8, 5.07, 15.64], [-2.43, 4.05, 16.2], [0.0, 6.73, 16.2], [0.8, 8.39, 16.76], [1.56, 5.77, 16.77], [-0.77, 1.15, 17.94], [-1.66, 3.83, 18.04], [-4.0, 4.55, 19.21], [1.64, 7.28, 19.22], [0.0, 6.27, 19.78], [-2.43, 3.59, 19.78], [-1.64, 5.25, 20.34], [-0.87, 2.63, 20.36], [1.66, 8.7, 21.53], [0.77, 6.04, 21.62], [3.3, 6.77, 22.79], [-0.8, 4.15, 22.81], [-2.41, 3.12, 23.31], [0.0, 5.81, 23.35], [0.83, 7.45, 23.9], [-3.34, 4.81, 24.08], [4.13, 5.56, 25.12], [-1.58, 2.87, 25.13], [0.63, 8.3, 26.36], [2.16, 5.93, 26.75], [0.28, 5.22, 26.63], [-2.01, 2.52, 26.98], [-1.67, 4.47, 27.33], [-0.29, 0.84, 28.49], [2.38, 7.74, 28.91], [2.45, 3.86, 40.79], [-2.42, 5.79, 40.16], [4.0, 5.91, 39.81], [0.9, 5.91, 39.82], [-0.01, 8.55, 39.73], [0.05, 3.21, 39.73], [2.45, 7.85, 38.57], [2.45, 4.36, 37.34], [-0.86, 4.43, 37.32], [-3.96, 4.43, 37.32], [0.0, 1.72, 37.3], [0.03, 7.06, 37.3], [-2.41, 6.35, 36.06], [-2.41, 2.9, 34.82], [-0.81, 8.25, 34.82], [0.84, 2.9, 34.82], [0.02, 5.57, 34.82], [0.01, 0.23, 34.82], [2.45, 4.83, 33.6], [-2.39, 6.97, 32.08], [-0.82, 1.37, 32.33], [0.88, 6.72, 32.37], [-0.0, 9.44, 32.38], [0.04, 4.12, 32.28], [-2.42, 3.39, 31.36], [2.38, 5.19, 29.24], [-1.14, 5.05, 29.71], [-3.95, 5.15, 29.97], [-0.07, 2.58, 29.91], [0.11, 7.9, 30.0]], "relaxed_positions_A": [[0.7, 2.52, 7.21], [-1.56, 8.68, 8.37], [-0.88, 6.02, 8.35], [2.5, 4.96, 9.11], [-0.01, 2.31, 8.91], [0.83, 3.96, 9.45], [-3.33, 6.63, 9.44], [-0.75, 7.42, 10.73], [3.25, 4.76, 10.9], [-3.97, 5.49, 12.01], [1.63, 2.87, 12.04], [-0.01, 1.85, 12.58], [2.44, 4.52, 12.62], [-1.64, 6.17, 13.17], [-0.87, 8.9, 13.19], [1.66, 4.28, 14.36], [0.77, 1.62, 14.45], [-1.56, 7.69, 15.62], [4.07, 5.07, 15.64], [2.43, 4.05, 16.2], [0.0, 1.38, 16.2], [0.8, 3.04, 16.76], [-3.3, 5.77, 16.77], [-0.77, 6.49, 17.94], [3.2, 3.83, 18.04], [0.87, 4.55, 19.21], [1.64, 1.94, 19.22], [0.0, 0.92, 19.78], [2.43, 3.59, 19.78], [3.23, 5.25, 20.34], [-0.87, 7.98, 20.36], [1.66, 3.36, 21.53], [-4.1, 6.04, 21.62], [-1.56, 6.77, 22.79], [-0.8, 9.5, 22.81], [2.47, 3.13, 23.45], [0.01, 0.47, 23.36], [0.83, 2.12, 23.91], [1.53, 4.82, 24.02], [-0.76, 5.64, 25.13], [-1.87, 8.34, 25.4], [0.7, 3.81, 27.94], [-3.44, 6.49, 26.49], [-4.08, 4.77, 26.18], [-2.09, 7.69, 27.25], [-0.84, 8.98, 28.12], [0.12, 6.33, 28.4], [-2.45, 7.35, 29.37], [0.7, 7.86, 7.21], [-1.56, 3.33, 8.37], [3.98, 6.02, 8.35], [-2.36, 4.96, 9.11], [-0.01, 7.66, 8.91], [0.83, 9.31, 9.45], [1.53, 6.63, 9.44], [-0.75, 2.07, 10.73], [-1.61, 4.76, 10.9], [0.89, 5.49, 12.01], [1.63, 8.21, 12.04], [-0.01, 7.19, 12.58], [-2.43, 4.52, 12.62], [3.23, 6.17, 13.17], [-0.87, 3.56, 13.19], [-3.2, 4.28, 14.36], [0.77, 6.96, 14.45], [-1.56, 2.34, 15.62], [-0.8, 5.07, 15.64], [-2.43, 4.05, 16.2], [0.0, 6.73, 16.2], [0.8, 8.39, 16.76], [1.56, 5.77, 16.77], [-0.77, 1.15, 17.94], [-1.66, 3.83, 18.04], [-4.0, 4.55, 19.21], [1.64, 7.28, 19.22], [0.0, 6.27, 19.78], [-2.43, 3.59, 19.78], [-1.64, 5.25, 20.34], [-0.87, 2.63, 20.36], [1.66, 8.7, 21.53], [0.77, 6.04, 21.62], [3.3, 6.77, 22.79], [-0.8, 4.15, 22.81], [-2.4, 3.11, 23.37], [0.01, 5.81, 23.35], [0.82, 7.46, 23.87], [-3.31, 4.8, 24.09], [4.15, 5.56, 25.13], [-1.53, 2.88, 25.14], [0.62, 8.34, 26.25], [2.12, 5.95, 26.73], [0.21, 5.28, 26.7], [-2.01, 2.55, 26.99], [-1.7, 4.53, 27.35], [-0.25, 0.81, 28.47], [2.38, 7.74, 28.92], [2.45, 3.85, 40.81], [-2.42, 5.78, 40.18], [4.0, 5.9, 39.84], [0.9, 5.9, 39.84], [-0.01, 8.54, 39.76], [0.05, 3.2, 39.76], [2.45, 7.84, 38.6], [2.45, 4.35, 37.37], [-0.86, 4.42, 37.35], [-3.96, 4.42, 37.35], [0.01, 1.71, 37.32], [0.04, 7.05, 37.33], [-2.41, 6.34, 36.09], [-2.41, 2.89, 34.84], [-0.81, 8.24, 34.85], [0.85, 2.89, 34.85], [0.02, 5.56, 34.84], [0.02, 0.22, 34.85], [2.45, 4.81, 33.61], [-2.4, 7.04, 32.07], [-0.8, 1.33, 32.32], [0.87, 6.67, 32.36], [0.03, 9.4, 32.41], [0.03, 4.07, 32.32], [-2.41, 3.33, 31.34], [2.41, 5.19, 29.21], [-1.11, 5.08, 29.79], [-3.91, 5.16, 29.98], [-0.05, 2.57, 29.91], [0.09, 7.92, 30.03]], "largest_force_eV_per_A": 0.037}, "notes_on_the_results": {"warnings": ["ZnPdF₆'s bare levels, and so the dipole, are those of its partly filled plane, and may be far from a real surface's. So may the line-up, where the crystals hardly bond.", "The joined cell has rearranged, moving an atom of F in ZnPdF₆ by 1.6 Å, and another search could end elsewhere.", "The crystals have begun to react or mix, and the values include that. These atoms have lost at least half of their shortest bonds to their own crystal, and are bonded to the other: 1 F of ZnPdF₆ (from Pd to Ba), 1 F of ZnPdF₆ (from Zn to Ba), 1 F of ZnPdF₆ (from Pd to Ag) and 1 F of ZnPdF₆ (from Zn to Ag)."]}, "run_times": ["structure search with the learned potential PET-MAD and D3 (126 atoms): 482 s on 16 vCPUs (AMD EPYC).", "r²SCAN+rVV10 potentials and edges of a bulk crystal in our DFT code (8 atoms): 8 s on 16 vCPUs (AMD EPYC).", "HSE06 band edges of a bulk crystal in our DFT code (8 atoms): 15 s on 16 vCPUs (AMD EPYC).", "r²SCAN+rVV10 relaxation of a slab in our DFT code, 5 runs (30 to 126 atoms): 22 to 323 s each on 16 vCPUs (AMD EPYC).", "r²SCAN+rVV10 single point of a slab in our DFT code, 2 runs (126 atoms): 348 to 388 s each on 60 vCPUs (Intel Xeon).", "r²SCAN+rVV10 single point of a slab in our DFT code, 3 runs (30 to 96 atoms): 38 to 186 s each on 16 vCPUs (AMD EPYC)."]}